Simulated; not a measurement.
{"material": "P-3m1 Rb₂PtC₂(10-10) on P-4m2 CdZnTe₂(100) [zincblende (110)]", "family": "junctions of semiconductors and insulators", "design": {"substrate": "CdZnTe2", "film": "Rb2PtC2", "fit": 1}, "method": "One abrupt interface between two stoichiometric slabs in vacuum, at 0 K, with the film strained to the substrate. Indices are on the axes of each space group's standard setting. Each crystal was relaxed beforehand in r²SCAN+rVV10 in VASP. The learned potential PET-MAD ranked its faces and endings, and with D3 chose the arrangement, and but for magnetic metals and some other magnets set the film's thinning and inner displacements and each slab's far face, which DFT holds as they are. r²SCAN+rVV10 in our DFT code (PAW, 480 eV, dipole correction) relaxed up to 6 Å on each side of the interface, and the same atoms of each slab alone, for up to three pairs of endings. The values are those of the pair with the highest work of separation less the cost of its two cuts, which is the potential's less what the bare slabs gain in DFT. Band edges are those of the unstrained bulk crystals in HSE06, plus any spin–orbit shift from r²SCAN in VASP, lined up by the atoms' potentials in each slab's middle, and followed to the interface along any field there.", "check_against_measurements": {"summary": "The valence offsets were compared with published measurements on 103 pairs, whatever face was measured, and the conduction offsets on 40, many of them derived from measured gaps. They were 0.91 and 0.93 eV off (root mean square). Half of the valence offsets were within 0.38 eV, but 19 missed by over 1 eV, and the worst by 3.9 eV. Sorted afterwards, those with a face that is said to be made neutral by a partly filled plane, or with a warning of a field, did no better than predicting no change, and those with a gap of over 6 eV were about 1.2 eV off. The work and the dipole are unchecked. About a fifth of the library was added after this comparison: most of its magnets, ordered alloys and semimetals, every crystal of over 24 atoms, and those with Pr, Nd or a noble gas.", "properties": {"valence offset": {"bar": "missed, with a mean error in a change of 0.92 eV, against a bar of 0.35 and 1.76 for predicting no change", "least_change_taken_as_resolved": "0.95 eV"}, "conduction offset": {"bar": "missed, with a mean error in a change of 0.70 eV, against a bar of 0.35 and 1.42 for predicting no change", "least_change_taken_as_resolved": "0.95 eV"}}}, "warnings": ["Under this face, CdZnTe₂'s ordered cell has planes with unlike shares of Cd and Zn, where a random alloy's are alike. So its bare levels and the values belong to this ordering and ending, and needn't be the alloy's.", "CdZnTe₂ is a small ordered cell, which stands for a crystal whose mixed atoms are usually disordered. Its gap and band edges may differ from a random one's by a few tenths of an eV.", "Nothing tests how far the two crystals would react in time, or whether this interface could be grown. Other faces, endings or oxygen contents can give very different values."], "caution": "Some of these results are doubtful; see the notes after them.", "substrate": {"formula": "CdZnTe2", "space_group": "P-4m2", "lattice_lengths_A": [4.431, 4.431, 6.381], "face": "(100)", "cells_in_the_ending": 1, "outer_planes_before_relaxing": "CdTe, ZnTe at 2.2 Å", "on_the_relaxed_bare_face": "each element's outermost atom lies at a depth of 0.0 Å for Te, 0.7 Å for Cd and 2.3 Å for Zn", "hse06_gap_eV": 1.53, "r2scan_rvv10_gap_without_spin_orbit_coupling_eV": 1.36, "spin_orbit_coupling_included": true, "bare_ionisation_energy_eV": 5.32, "bare_electron_affinity_eV": 3.79}, "film": {"formula": "Rb2PtC2", "space_group": "P-3m1", "lattice_lengths_A": [5.352, 5.352, 5.191], "face": "(10-10)", "cells_in_the_ending": 1, "outer_planes_before_relaxing": "Rb, PtC₂ at 1.5 Å", "on_the_relaxed_bare_face": "each element's outermost atom lies at a depth of 0.0 Å for Rb, 1.3 Å for C and 1.4 Å for Pt", "note": "The lattice lengths are the unstrained crystal's, and the bare levels the strained film's.", "hse06_gap_eV": 1.49, "r2scan_rvv10_gap_without_spin_orbit_coupling_eV": 1.19, "spin_orbit_coupling_included": true, "bare_ionisation_energy_eV": 2.04, "bare_electron_affinity_eV": 0.55}, "fit": "5 cells of Rb₂PtC₂(10-10) on 5 of CdZnTe₂(100), with [1-213] along [011], in 141.3 Å² and 225 atoms; the film is strained by +4.4% and −2.5% in the plane and −0.9% along its normal", "values": {"valence_offset_eV": 1.64, "conduction_offset_eV": 1.6, "work_of_separation_J_per_m2": 0.21, "shortest_distance_across_A": 3.62, "interface_dipole_eV": -1.64, "alignment": "a broken gap (type III), with the lower conduction edge in CdZnTe₂ and the higher valence edge in Rb₂PtC₂"}, "standard_errors": {"valence_offset_eV": 0.2, "conduction_offset_eV": 0.2, "interface_dipole_eV": 0.2}, "definitions": {"valence_offset_eV": "The film's valence edge less the substrate's.", "conduction_offset_eV": "The film's conduction edge less the substrate's.", "work_of_separation_J_per_m2": "The energy to part the interface into two relaxed slabs, with the film still strained.", "shortest_distance_across_A": "The shortest distance between an atom of the substrate and one of the film.", "interface_dipole_eV": "How far joining raises the film's levels against the substrate's, from where a common vacuum level puts them.", "standard_errors": "Rough allowances for tied endings, a field in a slab, charge in r²SCAN's bands or a semimetal's gap on the k-mesh. They aren't statistical, and leave out the method's own error."}, "search": ["the learned potential PET-MAD, with D3's dispersion, relaxed 32 placings of 2 pairs of endings, and has a work of separation of 0.36 J/m² for this one", "CdZnTe₂ ends, before relaxing and in one cell of its face, in CdTe, ZnTe at 2.2 Å", "Rb₂PtC₂ ends, before relaxing and in one cell of its face, in Rb, PtC₂ at 1.5 Å", "CdZnTe₂'s indices are on its ordered cell's axes, and its (100) is the (110) face of its parent zincblende"], "other_endings": ["in the same DFT with CdZnTe₂ ending in ZnTe, CdTe at 2.2 Å, which ranks 0.00 J/m² behind: valence offset +1.67 eV, conduction offset +1.62 eV, dipole −1.71 eV and work of separation 0.21 J/m², with a bare ionisation energy of 5.42 eV for CdZnTe₂ and Rb–Te nearest across (its joined cell's furthest atom, of Zn, moved 0.83 Å; less sure, for a field in a slab and charge in r²SCAN's own bands)", "another pair of endings ties with the first, in this ranking or in the potential's alone, so its values could have come first"], "bonding": "shortest distance across 3.62 Å (Rb–Te, the film's atom first); contacts within 1.17 times their covalent radii and 0.7 Å of both atoms' shortest: Rb–Te 5.0 per nm² at 3.62–4.16 Å, Rb–Cd 1.4 per nm² at 4.04 Å", "structure": {"cell_A": [[4.431, 6.381, 0.0], [-13.292, 12.761, 0.0], [0.0, 0.0, 57.6]], "symbols": "Zn Te Cd Te Zn Te Cd Te Zn Te Cd Te Zn Te Cd Te Zn Te Cd Te Zn Te Cd Te Zn Te Cd Te Zn Te Cd Te Zn Te Cd Te Zn Te Cd Te Zn Te Cd Te Zn Te Cd Te Zn Te Cd Te Zn Te Cd Te Zn Te Cd Te Zn Te Cd Te Zn Te Cd Te Zn Te Cd Te Zn Te Cd Te Zn Te Cd Te Zn Te Cd Te Zn Te Cd Te Zn Te Cd Te Zn Te Cd Te Zn Te Cd Te Rb Pt C C Rb Rb Pt C C Rb Rb Pt C C Rb Rb Pt C C Rb Rb Pt C C Rb Rb Pt C C Rb Rb Pt C C Rb Rb Pt C C Rb Rb Pt C C Rb Rb Pt C C Rb Rb Pt C C Rb Rb Pt C C Rb Rb Pt C C Rb Rb Pt C C Rb Rb Pt C C Rb Rb Pt C C Rb Rb Pt C C Rb Rb Pt C C Rb Rb Pt C C Rb Rb Pt C C Rb Rb Pt C C Rb Rb Pt C C Rb Rb Pt C C Rb Rb Pt C C Rb Rb Pt C C Rb", "substrate_atoms": 100, "positions_from_the_learned_potential_A": [[-6.65, 15.54, 7.38], [-8.86, 14.41, 6.59], [-8.86, 12.85, 8.93], [-11.08, 11.1, 9.1], [-6.65, 15.95, 11.26], [-8.86, 14.49, 11.26], [-8.86, 12.76, 13.47], [-11.08, 11.03, 13.47], [-6.65, 15.95, 15.69], [-8.86, 14.49, 15.69], [-8.86, 12.76, 17.9], [-11.08, 11.03, 17.9], [-6.65, 15.95, 20.12], [-8.86, 14.49, 20.12], [-8.87, 12.73, 22.25], [-11.08, 11.0, 22.37], [-6.65, 15.91, 24.57], [-8.87, 14.46, 24.5], [-8.88, 12.22, 26.04], [-11.06, 10.78, 26.89], [-2.22, 9.16, 7.38], [-4.43, 8.03, 6.59], [-4.43, 6.47, 8.93], [-2.22, 11.1, 9.1], [-2.22, 9.57, 11.26], [-4.43, 8.11, 11.26], [-4.43, 6.38, 13.47], [-2.22, 11.03, 13.47], [-2.22, 9.57, 15.69], [-4.43, 8.11, 15.69], [-4.43, 6.38, 17.9], [-2.22, 11.03, 17.9], [-2.22, 9.57, 20.12], [-4.43, 8.11, 20.12], [-4.4, 6.38, 22.28], [-2.2, 11.03, 22.38], [-2.2, 9.63, 24.62], [-4.41, 8.13, 24.53], [-4.42, 5.96, 26.18], [-2.22, 10.91, 26.96], [-6.65, 9.16, 7.38], [-4.43, 14.41, 6.59], [-4.43, 12.85, 8.93], [-6.65, 11.1, 9.1], [-6.65, 9.57, 11.26], [-4.43, 14.49, 11.26], [-4.43, 12.76, 13.47], [-6.65, 11.03, 13.47], [-6.65, 9.57, 15.69], [-4.43, 14.49, 15.69], [-4.43, 12.76, 17.9], [-6.65, 11.03, 17.9], [-6.65, 9.57, 20.12], [-4.43, 14.49, 20.12], [-4.43, 12.72, 22.25], [-6.65, 11.0, 22.37], [-6.67, 9.51, 24.55], [-4.45, 14.42, 24.53], [-4.52, 12.24, 26.18], [-6.7, 10.73, 26.91], [-11.08, 15.54, 7.38], [-0.0, 1.64, 6.59], [0.0, 0.09, 8.93], [2.21, 4.72, 9.1], [2.22, 3.19, 11.26], [0.0, 1.73, 11.26], [0.0, 0.0, 13.47], [2.22, 4.65, 13.47], [2.22, 3.19, 15.69], [0.0, 1.73, 15.69], [0.0, 0.0, 17.9], [2.22, 4.65, 17.9], [2.22, 3.19, 20.12], [0.0, 1.73, 20.12], [-8.86, 19.12, 22.26], [2.21, 4.63, 22.38], [-11.08, 15.93, 24.6], [-0.01, 1.72, 24.52], [-8.85, 18.59, 26.04], [2.23, 4.42, 26.94], [-2.22, 2.78, 7.38], [-0.0, 8.03, 6.59], [0.0, 6.47, 8.93], [-2.22, 4.72, 9.1], [-2.22, 3.19, 11.26], [0.0, 8.11, 11.26], [0.0, 6.38, 13.47], [-2.22, 4.65, 13.47], [-2.22, 3.19, 15.69], [0.0, 8.11, 15.69], [0.0, 6.38, 17.9], [-2.22, 4.65, 17.9], [-2.22, 3.19, 20.12], [0.0, 8.11, 20.12], [0.02, 6.39, 22.29], [-2.2, 4.66, 22.36], [-2.2, 3.22, 24.58], [0.01, 8.15, 24.56], [0.07, 5.92, 26.13], [-2.19, 4.52, 26.89], [0.27, 0.81, 51.01], [-10.69, 16.02, 49.63], [-10.15, 12.84, 49.62], [-10.36, 14.09, 49.61], [-8.28, 17.79, 48.05], [1.91, 6.6, 46.58], [-0.17, 2.17, 45.07], [-8.55, 18.13, 45.07], [-13.05, 13.01, 45.07], [-10.19, 11.9, 43.55], [0.09, 0.76, 41.99], [-10.8, 15.57, 40.48], [-10.33, 12.39, 40.47], [-10.39, 13.65, 40.48], [-8.42, 17.64, 38.96], [1.86, 6.5, 37.4], [-0.17, 2.17, 35.88], [-8.55, 18.13, 35.87], [-13.05, 13.01, 35.88], [-10.22, 11.83, 34.4], [-0.05, 0.6, 32.84], [-10.94, 15.35, 31.48], [-10.41, 12.17, 31.43], [-10.6, 13.42, 31.45], [-8.65, 17.41, 29.87], [-7.7, 14.84, 51.01], [-9.81, 10.92, 49.63], [-4.83, 14.12, 49.62], [-5.04, 15.37, 49.61], [-7.39, 12.69, 48.05], [-10.49, 14.26, 46.58], [-8.14, 16.21, 45.07], [-7.67, 13.02, 45.07], [-7.73, 14.29, 45.07], [-4.87, 13.18, 43.55], [-7.88, 14.8, 41.99], [-9.92, 10.46, 40.48], [-5.01, 13.66, 40.47], [-5.08, 14.92, 40.48], [-7.53, 12.54, 38.96], [-10.54, 14.16, 37.4], [-8.14, 16.21, 35.88], [-7.67, 13.02, 35.87], [-7.73, 14.29, 35.88], [-4.9, 13.07, 34.33], [-7.98, 14.66, 32.86], [-10.06, 10.24, 31.41], [-5.04, 13.46, 31.31], [-5.26, 14.7, 31.35], [-7.75, 12.43, 29.89], [-1.5, 11.02, 51.01], [-3.61, 7.09, 49.63], [-3.06, 3.91, 49.62], [-3.27, 5.16, 49.61], [-1.19, 8.86, 48.05], [-4.29, 10.43, 46.58], [-1.94, 12.38, 45.07], [-1.46, 9.2, 45.07], [-1.53, 10.46, 45.07], [1.33, 9.35, 43.55], [-1.68, 10.97, 41.99], [-3.71, 6.63, 40.48], [-3.24, 3.45, 40.47], [-3.3, 4.71, 40.48], [-1.33, 8.71, 38.96], [-4.34, 10.33, 37.4], [-1.94, 12.38, 35.88], [-1.46, 9.2, 35.87], [-1.53, 10.46, 35.88], [1.28, 9.28, 34.35], [-1.8, 10.85, 32.74], [-3.86, 6.42, 31.27], [-3.31, 3.24, 31.31], [-3.51, 4.49, 31.29], [-1.47, 8.47, 29.61], [-6.82, 9.74, 51.01], [-4.49, 12.19, 49.63], [-3.95, 9.02, 49.62], [-4.15, 10.27, 49.61], [-6.51, 7.58, 48.05], [-5.18, 15.54, 46.58], [-7.26, 11.1, 45.07], [-6.78, 7.92, 45.07], [-6.85, 9.18, 45.07], [-3.99, 8.07, 43.55], [-7.0, 9.69, 41.99], [-4.6, 11.74, 40.48], [-4.12, 8.56, 40.47], [-4.19, 9.82, 40.48], [-6.64, 7.43, 38.96], [-5.22, 15.44, 37.4], [-7.26, 11.1, 35.88], [-6.78, 7.92, 35.87], [-6.85, 9.18, 35.88], [-4.02, 7.99, 34.31], [-7.1, 9.52, 32.81], [-4.73, 11.53, 31.3], [-4.19, 8.35, 31.27], [-4.39, 9.6, 31.29], [-6.8, 7.46, 29.59], [-0.61, 5.91, 51.01], [1.71, 8.36, 49.63], [2.26, 5.19, 49.62], [2.05, 6.44, 49.61], [-0.3, 3.75, 48.05], [-3.4, 5.33, 46.58], [-1.05, 7.27, 45.07], [-0.58, 4.09, 45.07], [-0.65, 5.35, 45.07], [2.22, 4.24, 43.55], [-0.79, 5.86, 41.99], [1.6, 7.91, 40.48], [2.08, 4.73, 40.47], [2.01, 5.99, 40.48], [-0.44, 3.6, 38.96], [-3.45, 5.23, 37.4], [-1.05, 7.27, 35.88], [-0.58, 4.09, 35.87], [-0.65, 5.35, 35.88], [2.17, 4.18, 34.43], [-0.94, 5.74, 32.81], [1.44, 7.69, 31.36], [2.0, 4.51, 31.46], [1.79, 5.76, 31.41], [-0.49, 3.41, 29.83]], "relaxed_positions_A": [[-6.65, 15.54, 7.38], [-8.86, 14.41, 6.59], [-8.86, 12.85, 8.93], [-11.08, 11.1, 9.1], [-6.65, 15.95, 11.26], [-8.86, 14.49, 11.26], [-8.86, 12.76, 13.47], [-11.08, 11.03, 13.47], [-6.65, 15.95, 15.69], [-8.86, 14.49, 15.69], [-8.86, 12.76, 17.9], [-11.08, 11.03, 17.9], [-6.65, 15.95, 20.12], [-8.86, 14.49, 20.12], [-8.87, 12.73, 22.29], [-11.09, 11.0, 22.36], [-6.65, 15.92, 24.59], [-8.87, 14.45, 24.53], [-8.87, 12.2, 26.09], [-11.07, 10.78, 26.9], [-2.22, 9.16, 7.38], [-4.43, 8.03, 6.59], [-4.43, 6.47, 8.93], [-2.22, 11.1, 9.1], [-2.22, 9.57, 11.26], [-4.43, 8.11, 11.26], [-4.43, 6.38, 13.47], [-2.22, 11.03, 13.47], [-2.22, 9.57, 15.69], [-4.43, 8.11, 15.69], [-4.43, 6.38, 17.9], [-2.22, 11.03, 17.9], [-2.22, 9.57, 20.12], [-4.43, 8.11, 20.12], [-4.42, 6.38, 22.32], [-2.2, 11.02, 22.36], [-2.2, 9.63, 24.64], [-4.41, 8.13, 24.56], [-4.42, 6.0, 26.29], [-2.22, 10.91, 26.95], [-6.65, 9.16, 7.38], [-4.43, 14.41, 6.59], [-4.43, 12.85, 8.93], [-6.65, 11.1, 9.1], [-6.65, 9.57, 11.26], [-4.43, 14.49, 11.26], [-4.43, 12.76, 13.47], [-6.65, 11.03, 13.47], [-6.65, 9.57, 15.69], [-4.43, 14.49, 15.69], [-4.43, 12.76, 17.9], [-6.65, 11.03, 17.9], [-6.65, 9.57, 20.12], [-4.43, 14.49, 20.12], [-4.44, 12.73, 22.29], [-6.66, 11.0, 22.36], [-6.67, 9.53, 24.59], [-4.45, 14.42, 24.55], [-4.51, 12.26, 26.26], [-6.69, 10.74, 26.93], [-11.08, 15.54, 7.38], [-0.0, 1.64, 6.59], [0.0, 0.09, 8.93], [2.21, 4.72, 9.1], [2.22, 3.19, 11.26], [0.0, 1.73, 11.26], [0.0, 0.0, 13.47], [2.22, 4.65, 13.47], [2.22, 3.19, 15.69], [0.0, 1.73, 15.69], [0.0, 0.0, 17.9], [2.22, 4.65, 17.9], [2.22, 3.19, 20.12], [0.0, 1.73, 20.12], [-8.87, 19.13, 22.3], [2.21, 4.63, 22.37], [-11.08, 15.95, 24.63], [-0.01, 1.72, 24.54], [-8.85, 18.6, 26.09], [2.23, 4.43, 26.95], [-2.22, 2.78, 7.38], [-0.0, 8.03, 6.59], [0.0, 6.47, 8.93], [-2.22, 4.72, 9.1], [-2.22, 3.19, 11.26], [0.0, 8.11, 11.26], [0.0, 6.38, 13.47], [-2.22, 4.65, 13.47], [-2.22, 3.19, 15.69], [0.0, 8.11, 15.69], [0.0, 6.38, 17.9], [-2.22, 4.65, 17.9], [-2.22, 3.19, 20.12], [0.0, 8.11, 20.12], [0.01, 6.39, 22.33], [-2.2, 4.65, 22.34], [-2.2, 3.24, 24.6], [0.01, 8.14, 24.56], [0.06, 5.93, 26.19], [-2.21, 4.52, 26.89], [0.25, 0.79, 51.02], [-10.72, 16.0, 49.64], [-10.17, 12.82, 49.63], [-10.38, 14.07, 49.62], [-8.3, 17.77, 48.06], [1.89, 6.58, 46.59], [-0.19, 2.15, 45.08], [-8.58, 18.11, 45.08], [-13.07, 12.99, 45.08], [-10.21, 11.88, 43.56], [0.07, 0.74, 42.0], [-10.82, 15.55, 40.49], [-10.35, 12.37, 40.48], [-10.42, 13.63, 40.49], [-8.44, 17.62, 38.97], [1.84, 6.48, 37.41], [-0.19, 2.15, 35.89], [-8.58, 18.11, 35.88], [-13.07, 12.99, 35.89], [-10.25, 11.83, 34.39], [-0.05, 0.61, 32.88], [-10.92, 15.31, 31.39], [-10.39, 12.14, 31.35], [-10.59, 13.39, 31.36], [-8.62, 17.51, 29.97], [-7.72, 14.82, 51.02], [-9.83, 10.9, 49.64], [-4.86, 14.1, 49.63], [-5.06, 15.35, 49.62], [-7.42, 12.67, 48.06], [-10.52, 14.24, 46.59], [-8.17, 16.19, 45.08], [-7.69, 13.0, 45.08], [-7.76, 14.26, 45.08], [-4.89, 13.16, 43.56], [-7.91, 14.78, 42.0], [-9.94, 10.44, 40.49], [-5.03, 13.64, 40.48], [-5.1, 14.9, 40.49], [-7.55, 12.52, 38.97], [-10.56, 14.14, 37.41], [-8.17, 16.19, 35.89], [-7.69, 13.0, 35.88], [-7.76, 14.26, 35.89], [-4.92, 13.08, 34.34], [-7.99, 14.69, 32.89], [-10.04, 10.21, 31.32], [-5.03, 13.42, 31.26], [-5.25, 14.67, 31.28], [-7.72, 12.58, 29.94], [-1.52, 11.0, 51.02], [-3.63, 7.07, 49.64], [-3.08, 3.89, 49.63], [-3.29, 5.14, 49.62], [-1.21, 8.84, 48.06], [-4.31, 10.41, 46.59], [-1.96, 12.36, 45.08], [-1.49, 9.18, 45.08], [-1.55, 10.44, 45.08], [1.31, 9.33, 43.56], [-1.7, 10.95, 42.0], [-3.74, 6.61, 40.49], [-3.26, 3.43, 40.48], [-3.33, 4.69, 40.49], [-1.35, 8.69, 38.97], [-4.36, 10.31, 37.41], [-1.96, 12.36, 35.89], [-1.49, 9.18, 35.88], [-1.55, 10.44, 35.89], [1.26, 9.26, 34.35], [-1.8, 10.86, 32.78], [-3.85, 6.39, 31.2], [-3.29, 3.21, 31.27], [-3.5, 4.46, 31.23], [-1.46, 8.57, 29.77], [-6.84, 9.72, 51.02], [-4.51, 12.17, 49.64], [-3.97, 9.0, 49.63], [-4.18, 10.25, 49.62], [-6.53, 7.56, 48.06], [-5.2, 15.52, 46.59], [-7.28, 11.08, 45.08], [-6.8, 7.9, 45.08], [-6.87, 9.16, 45.08], [-4.01, 8.05, 43.56], [-7.02, 9.67, 42.0], [-4.62, 11.72, 40.49], [-4.15, 8.54, 40.48], [-4.21, 9.8, 40.49], [-6.67, 7.41, 38.97], [-5.25, 15.41, 37.41], [-7.28, 11.08, 35.89], [-6.8, 7.9, 35.88], [-6.87, 9.16, 35.89], [-4.04, 7.98, 34.32], [-7.1, 9.56, 32.83], [-4.71, 11.5, 31.23], [-4.19, 8.31, 31.21], [-4.38, 9.57, 31.21], [-6.82, 7.53, 29.71], [-0.64, 5.89, 51.02], [1.69, 8.34, 49.64], [2.23, 5.17, 49.63], [2.03, 6.42, 49.62], [-0.33, 3.73, 48.06], [-3.43, 5.31, 46.59], [-1.08, 7.25, 45.08], [-0.6, 4.07, 45.08], [-0.67, 5.33, 45.08], [2.19, 4.22, 43.56], [-0.82, 5.84, 42.0], [1.58, 7.89, 40.49], [2.06, 4.71, 40.48], [1.99, 5.97, 40.49], [-0.46, 3.58, 38.97], [-3.47, 5.21, 37.41], [-1.08, 7.25, 35.89], [-0.6, 4.07, 35.88], [-0.67, 5.33, 35.89], [2.15, 4.17, 34.42], [-0.94, 5.72, 32.82], [1.47, 7.66, 31.3], [2.01, 4.48, 31.38], [1.81, 5.73, 31.34], [-0.52, 3.4, 29.89]], "largest_force_eV_per_A": 0.029}, "notes_on_the_results": {"warnings": ["The slab of Rb₂PtC₂ carries a field, by which its levels are put 0.14 eV higher at the interface than in its middle. The values are less sure for that.", "In r²SCAN's narrower gaps the two crystals' bands overlap, so charge that passes between them may make the offsets too small."]}, "run_times": ["structure search with the learned potential PET-MAD and D3 (225 atoms): 583 s on 16 vCPUs (AMD EPYC).", "r²SCAN+rVV10 potentials and edges of a bulk crystal in our DFT code, 2 runs (4 to 5 atoms): 4 to 5 s each on 16 vCPUs (AMD EPYC).", "HSE06 band edges of a bulk crystal in our DFT code, 2 runs (4 to 5 atoms): 6 to 8 s each on 16 vCPUs (AMD EPYC).", "r²SCAN+rVV10 relaxation of a slab in our DFT code (225 atoms): 1,200 s on 60 vCPUs (Intel Xeon).", "r²SCAN+rVV10 single point of a slab in our DFT code, 2 runs (225 atoms): 649 to 1,300 s each on 60 vCPUs (Intel Xeon).", "r²SCAN+rVV10 relaxation of a slab in our DFT code, 4 runs (100 to 225 atoms): 137 to 2,506 s each on 16 vCPUs (Intel Xeon).", "r²SCAN+rVV10 single point of a slab in our DFT code, 3 runs (100 to 125 atoms): 118 to 227 s each on 16 vCPUs (AMD EPYC, Intel Xeon).", "r²SCAN+rVV10 relaxation of a slab in our DFT code, with no result as it stopped with an error, 3 runs: 1,105 to 2,168 s each on 16 vCPUs (Intel Xeon)."]}